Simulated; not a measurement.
{"formula": "Y2Ga5", "space_group": "C2/m", "property": "orbital make-up of the electronic states", "method": {"name": "r²SCAN, with Löwdin's projections of the states", "program": "our DFT code", "known_error": "In our tests on 61 crystals, our DFT code and VASP agreed within 0.05 eV on a centre and 1 point on a share nine times in ten, but another choice of orbitals often changes a share by 10 to 60% of itself, and typically moves a centre by 0.1 eV, or by 0.3 for an early metal's d and 0.7 for a metal's p."}, "notes": ["Our DFT code projects the states on free atoms' orbitals, made orthogonal by Löwdin's method, and our own script averages over energy, so counts and shares are approximate.", "A shell's centre is the mean energy of the middle 80% of its filled states, over all its element's atoms, and its marks are the means around their 10% and 90% points. Its count includes its share of the bonds, so a formally empty shell has one too.", "Energies are from the Fermi level, and states are counted down to −17 eV. A shell may have gaps between its marks, so its centre is a mean and needn't be a level. Weight in a distant band can pull a mark far out, and the centre too.", "Densities of states are of both spins, and are converged to about 5%, except beside narrow peaks and in dips. Those at the Fermi level are averaged over about 0.1 eV, so beside a steep edge they take in its tail.", "The rest of the states lies in shells that aren't named, such as most elements' outer s, or in no orbital, as between the atoms. Most metals' empty p shells aren't projected on, so their neighbours' counts and shares take in part of that weight.", "The d shell of Y is wide enough to take in part of the neighbours' states, so its weight in the filled states and at the Fermi level can be too high."], "values": {"filled_shells": {"Y 4d": {"electrons_per_atom": 2.1, "centre_eV": -2.26, "lower_mark_eV": -7.2, "upper_mark_eV": -0.4}, "Ga 4s": {"electrons_per_atom": 1.0, "centre_eV": -7.25, "lower_mark_eV": -10.2, "upper_mark_eV": -3.2}, "Ga 4p": {"electrons_per_atom": 2.3, "centre_eV": -3.35, "lower_mark_eV": -8.1, "upper_mark_eV": -1.0}}, "states_at_the_fermi_level_per_eV_per_atom": 0.24, "mean_states_per_eV_per_atom_in_ranges_from_the_fermi_level": {"−1.5 to 0 eV": 0.41, "−0.3 to 0 eV": 0.28, "0 to 0.3 eV": 0.25, "0 to 1.5 eV": 0.33}, "shares_at_the_fermi_level_percent": {"Y 4d": 57, "Ga 4p": 37, "Ga 4s": 3, "the rest": 3}, "states_at_the_fermi_level_per_eV_per_atom_of_its_element": {"Y 4d": 0.48, "Ga 4s": 0.011, "Ga 4p": 0.13}}, "structure": {"cell": {"a": 19.325, "b": 4.106, "c": 7.172, "beta": 98.94}, "sites": [["Y", "4i", 0.0525, 0, 0.2721], ["Y", "4i", 0.1657, 0, 0.8152], ["Ga", "4i", 0.2186, 0, 0.3052], ["Ga", "4i", 0.328, 0, 0.8749], ["Ga", "4i", 0.3354, 0, 0.5175], ["Ga", "4i", 0.4444, 0, 0.0582], ["Ga", "4i", 0.4453, 0, 0.3952]], "relaxed_in": "r²SCAN", "starting_structure": "a guess, made by putting other elements into another crystal's structure, and relaxing or resizing it with learned potentials"}, "ground_state": {"method": "r²SCAN", "program": "our DFT code", "energy_above_hull_meV_per_atom": 0, "magnetic_order": "none"}, "notes_on_the_results": {"notes": ["Within 1.5 eV of the Fermi level the density of states, per eV and atom and averaged over about 0.1 eV, is highest (0.61) at −1.45 eV. Within 1.5 eV of the Fermi level it is lowest (0.13) at +0.60 eV."]}, "run_times": {"this_property": ["Our DFT code, r²SCAN single point with density of states (14 atoms, 405 k-points, 2,560-point k-mesh for the density of states): 2.2 min on 16 vCPUs (AMD EPYC)."]}}